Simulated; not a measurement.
{"property": "how strain changes a point defect's energies", "host": "wurtzite ZnO", "formula": "ZnO", "defect": "As on a site of O", "symbol": "As_O", "method": "Plane-wave PAW DFT, in a supercell of 300 sites with one k-point at Γ, Gaussian smearing of 0.01 eV and no symmetry, at 0 K and without vibrations, dispersion or spin–orbit coupling. Each charge starts from its own lowest site, structure and spin, which a search of many sites, rebonded shapes and random moves had found in r²SCAN and HSE06, without strain. HSE06 relaxed the atoms to 0.005 eV/Å without strain, and to 0.01 at each strain of the series. DD-r²SCAN and r²SCAN each moved the atoms again, without strain. Each method has its own lattice and elastic constants, and its cutoff's middle is 510 eV in HSE06, 570 eV in DD-r²SCAN and 570 eV in r²SCAN. DD-r²SCAN is a dielectric-dependent global hybrid on r²SCAN, whose 23.1% of exact exchange is the inverse of r²SCAN's optical permittivity. Each relaxed cell was searched for lower electronic states, with an open shell's net spin held. A strained one starts from the unstrained structure and magnetic order, so another form may come lower under strain. Dipoles come from the stress less the perfect supercell's, averaged over the defect's own symmetry. Charged formation energies have Kumagai and Oba's correction, with r²SCAN's static permittivity and its slope in the strain. Their dipoles take the band edge's own slope, in place of the program's estimated offset.", "known_error": "Against measurements, and as a share of their mean size, HSE06 missed the volumes of 12 dopants in Si, Ge, GaAs and diamond by 20% on average, the pressure shifts of 16 levels in Si, Ge, GaAs and InP by 19%, and the traceless dipoles of 6 defects in Si and diamond by 26%, with every clear sign right. Most of those levels' shifts are largely the band's own. No other host was checked, and so no oxide or nitride.", "definitions": "Strain and stress are positive in tension. The conventional cell's a lies along x and its b in the plane of x and y, and tensors are listed as xx, yy, zz, yz, xz and xy. The elastic dipole is minus the formation energy's slope in the strain, with the atoms' chemical potentials fixed. The relaxation volume is that energy's slope in the pressure, where 1 Å³ is 6.24 meV/GPa. It's the crystal's change of volume at a fixed number of sites. An atom's listed neighbours are only its nearest, and may leave out bonds that are over about a tenth longer. A charged defect's values depend on where its electrons go, and have the Fermi level tied to the valence band's top unless they name the conduction band. Where a strain splits either edge, dipoles and slopes take its mean, while the series takes the highest valence state and the lowest conduction one. Under biaxial strain the crystal is a film on the named plane with a free face, and under uniaxial stress a bar along the named direction with free sides, both by linear elasticity. Planes or directions that are alike in HSE06 are listed apart where another method tells them apart. They may be alike only by chance. Otherwise that method's state has less symmetry, or a slight distortion was averaged away in HSE06, and then which of them is singled out is arbitrary. Slopes are for the printed orientation under each equivalent plane or direction. The series takes at each sign the one that lowers the energy most, as if the defect could turn. Each charge is oriented and turned by itself, so the difference of two charges' printed slopes needn't be a level's. The values hold only for the printed form and its copies under the host's symmetry. Any form on an unlike site or along an unlike bond (basal instead of along c, or the reverse) wasn't strained, though it can lie close in energy and have slopes of the other sign.", "notes": ["By the search it can also take the charge +3 and +5, at which it wasn't strained.", "In r²SCAN the dipole of the charge +1 has other axes than in HSE06, so that state has turned or taken another distortion.", "At a biaxial strain of -2% in HSE06, the charge +1 may have changed its form, as its energy is 141 meV lower than the stresses account for.", "At a biaxial strain of +1% in HSE06, the charge 0 may have changed its form, as its energy is 27 meV lower than the stresses account for."], "host_crystal": {"space_group": "P6_3mc", "a_b_c_Å": {"HSE06": [3.249, 3.249, 5.221], "DD-r²SCAN": [3.226, 3.226, 5.176], "r²SCAN": [3.236, 3.236, 5.211]}, "volume_per_atom_Å3": {"HSE06": 11.94, "DD-r²SCAN": 11.66, "r²SCAN": 11.81}, "bulk_modulus_GPa": {"HSE06": 145, "DD-r²SCAN": 158, "r²SCAN": 150}, "elastic_constants_in_HSE06_GPa": {"C11": 213, "C12": 121, "C13": 105, "C33": 219, "C44": 43, "C66": 46}, "band_gap_eV": {"HSE06": 2.52, "DD-r²SCAN": 3.41, "r²SCAN": 1.26}, "gap_under_pressure_meV_per_GPa": {"HSE06": 16.1, "DD-r²SCAN": 15.4, "r²SCAN": 10.3}, "dipole_to_add_per_unit_charge_for_the_conduction_band_in_HSE06_eV": [1.6, 1.6, 3.6, 0.0, 0.0, 0.0]}, "states": [{"charge": 1, "net_spin_μB": 2, "structure_in_HSE06": {"point_group_within_0.04_Å": "m", "in_words": "One As has 4 Zn at 2.37 to 2.52 Å, and lies on a site of O, which in the perfect crystal has 4 neighbours at a mean 1.98 Å. The host's other largest moves are Zn by 0.60 Å, Zn by 0.47 Å, Zn by 0.39 Å and Zn by 0.38 Å. The largest moments, in μB, are 1.04 on As, 0.13 on Zn and 0.11 on Zn.", "nearest_atoms_Å": ["As 0.00 0.00 0.00", "Zn 1.90 -1.18 0.79", "Zn -0.08 2.24 0.80", "Zn -2.02 -1.16 0.85", "Zn 0.00 0.00 -2.52"]}, "Bader_charges_and_volumes_in_HSE06": "As -0.36 e and 24.9 Å³; the perfect host's O -1.31 e and 13.4 Å³; the perfect host's Zn +1.31 e and 10.4 Å³", "elastic_dipole_eV": {"HSE06": [16.6, 18.3, 14.0, 0.1, 0.2, -1.4], "DD-r²SCAN": [17.7, 19.4, 14.9, 0.1, 0.2, -1.5], "r²SCAN": [16.9, 15.7, 16.0, 0.6, -1.0, -1.0]}, "relaxation_volume_Å3": {"HSE06": 17.9, "DD-r²SCAN": 17.5, "r²SCAN": 17.3}, "relaxation_volume_with_the_Fermi_level_at_the_conduction_band_Å3": {"HSE06": 20.5, "DD-r²SCAN": 20.0, "r²SCAN": 18.9}, "slopes_of_the_formation_energy": {"meV_per_%_of_biaxial_strain": {"(0 0 1)": {"HSE06": -215, "DD-r²SCAN": -218, "r²SCAN": -163}}, "meV_per_%_of_strain_under_uniaxial_stress": {"[1 0 0]": {"HSE06": -49, "DD-r²SCAN": -47, "r²SCAN": -52}, "[1 1 0]": {"HSE06": -49, "DD-r²SCAN": -47, "r²SCAN": -25}, "[0 1 0]": {"HSE06": -84, "DD-r²SCAN": -84, "r²SCAN": -52}}}}, {"charge": 0, "net_spin_μB": 1, "structure_in_HSE06": {"point_group_within_0.04_Å": "m", "in_words": "One As has 4 Zn at 2.33 to 2.42 Å, and lies on a site of O, which in the perfect crystal has 4 neighbours at a mean 1.98 Å. The host's other largest moves are Zn by 0.41 Å, Zn by 0.40 Å, Zn by 0.35 Å and Zn by 0.34 Å. The largest moments, in μB, are 0.50 on As and 0.13 on Zn.", "nearest_atoms_Å": ["As 0.00 0.00 0.00", "Zn -1.84 1.16 0.82", "Zn 0.03 0.01 -2.33", "Zn 0.09 -2.17 0.83", "Zn 1.97 1.13 0.86"]}, "Bader_charges_and_volumes_in_HSE06": "As -0.69 e and 24.9 Å³", "elastic_dipole_eV": {"HSE06": [13.4, 15.1, 16.6, -0.3, -0.5, -1.4], "DD-r²SCAN": [14.2, 15.9, 17.5, -0.3, -0.5, -1.5], "r²SCAN": [13.5, 14.9, 15.6, 0.3, 0.6, -1.2]}, "relaxation_volume_Å3": {"HSE06": 16.6, "DD-r²SCAN": 16.1, "r²SCAN": 15.7}, "slopes_of_the_formation_energy": {"meV_per_%_of_biaxial_strain": {"(0 0 1)": {"HSE06": -126, "DD-r²SCAN": -120, "r²SCAN": -126}}, "meV_per_%_of_strain_under_uniaxial_stress": {"[1 0 0], [1 1 0]": {"HSE06": -24, "DD-r²SCAN": -21, "r²SCAN": -23}, "[0 1 0]": {"HSE06": -59, "DD-r²SCAN": -58, "r²SCAN": -53}}}}, {"charge": -1, "net_spin_μB": 0, "structure_in_HSE06": {"point_group_within_0.1_Å": "3m", "in_words": "One As has 4 Zn at 2.29 to 2.30 Å, and lies on a site of O, which in the perfect crystal has 4 neighbours at a mean 1.98 Å. The host's other largest moves are Zn by 0.34 Å.", "nearest_atoms_Å": ["As 0.00 0.00 0.00", "Zn 1.87 1.08 0.75", "Zn -1.87 1.08 0.75", "Zn 0.00 -2.16 0.75", "Zn 0.00 0.00 -2.30"]}, "Bader_charges_and_volumes_in_HSE06": "As -0.97 e and 25.0 Å³", "elastic_dipole_eV": {"HSE06": [14.6, 14.6, 15.3, 0.0, 0.0, 0.0], "DD-r²SCAN": [15.2, 15.2, 15.9, 0.0, 0.0, 0.0], "r²SCAN": [14.0, 14.0, 14.6, 0.0, 0.0, 0.0]}, "relaxation_volume_Å3": {"HSE06": 16.4, "DD-r²SCAN": 15.7, "r²SCAN": 15.1}, "relaxation_volume_with_the_Fermi_level_at_the_conduction_band_Å3": {"HSE06": 13.9, "DD-r²SCAN": 13.2, "r²SCAN": 13.5}, "slopes_of_the_formation_energy": {"meV_per_%_of_biaxial_strain": {"(0 0 1)": {"HSE06": -146, "DD-r²SCAN": -142, "r²SCAN": -131}}, "meV_per_%_of_strain_under_uniaxial_stress": {"[1 0 0], [1 1 0], [0 1 0]": {"HSE06": -41, "DD-r²SCAN": -39, "r²SCAN": -34}}}}], "levels": [{"transition": "(+1/0)", "above_the_valence_band_eV": {"HSE06": 1.37, "DD-r²SCAN": 1.77, "r²SCAN": 0.55}, "growth_of_its_distance_from_the_valence_band_meV_per_GPa": {"HSE06": -8, "DD-r²SCAN": -8, "r²SCAN": -10}, "growth_of_its_distance_from_the_conduction_band_meV_per_GPa": {"HSE06": 24, "DD-r²SCAN": 24, "r²SCAN": 20}}, {"transition": "(0/-1)", "above_the_valence_band_eV": {"HSE06": 2.0, "DD-r²SCAN": 2.46, "r²SCAN": 1.17}, "growth_of_its_distance_from_the_valence_band_meV_per_GPa": {"HSE06": -1, "DD-r²SCAN": -3, "r²SCAN": -3}, "growth_of_its_distance_from_the_conduction_band_meV_per_GPa": {"HSE06": 17, "DD-r²SCAN": 18, "r²SCAN": 14}}], "agreement_of_the_methods": "Each of the defect's volumes and slopes has 3 methods. Of the 17 that aren't close to zero, they agree on every sign, and their range is a median 11% of the largest size. They agree on the order of the charges' volumes.", "series_in_HSE06": {"hydrostatic_pressure": {"volume_change_%": [-1.5, 0.0, 1.5], "pressure_GPa": [2.25, 0.0, -2.1], "band_gap_eV": [2.559, 2.524, 2.489], "charge_+1": {"change_in_formation_energy_meV": [246, 0, -240], "the_same_at_the_conduction_band_meV": [281, 0, -275], "mean_distance_from_As_to_its_4_nearest_Zn_Å": [2.426, 2.438, 2.45]}, "charge_0": {"change_in_formation_energy_meV": [228, 0, -224], "mean_distance_from_As_to_its_4_nearest_Zn_Å": [2.341, 2.351, 2.36]}, "charge_-1": {"change_in_formation_energy_meV": [224, 0, -221], "mean_distance_from_As_to_its_4_nearest_Zn_Å": [2.282, 2.289, 2.296]}, "(+1/0)_above_the_valence_band_eV": [1.351, 1.368, 1.384], "(0/-1)_above_the_valence_band_eV": [1.999, 2.004, 2.006]}, "biaxial_strain_on_(0 0 1)": {"strain_%": [-2.0, -1.0, 0.0, 1.0, 2.0], "stress_GPa": [-4.88, -2.39, 0.0, 2.27, 4.43], "volume_change_per_unit_strain": 1.04, "band_gap_eV": [2.508, 2.519, 2.524, 2.523, 2.516], "rise_of_the_valence_top_beyond_its_mean_slope_meV": [2, 1, 0, 1, 3], "charge_+1": {"change_in_formation_energy_meV": [223, 213, 0, -218, -439], "the_same_at_the_conduction_band_meV": [207, 208, 0, -219, -447], "mean_distance_from_As_to_its_4_nearest_Zn_Å": [2.414, 2.428, 2.438, 2.449, 2.46]}, "charge_0": {"change_in_formation_energy_meV": [226, 119, 0, -194, -400], "mean_distance_from_As_to_its_4_nearest_Zn_Å": [2.335, 2.342, 2.351, 2.36, 2.369]}, "charge_-1": {"change_in_formation_energy_meV": [270, 141, 0, -152, -315], "mean_distance_from_As_to_its_4_nearest_Zn_Å": [2.278, 2.283, 2.289, 2.296, 2.305]}, "(+1/0)_above_the_valence_band_eV": [1.371, 1.274, 1.368, 1.391, 1.406], "(0/-1)_above_the_valence_band_eV": [2.048, 2.026, 2.004, 2.046, 2.089]}, "uniaxial_stress_along_[1 0 0]_unless_another_is_named": {"strain_%": [-1.0, 0.0, 1.0], "stress_GPa": [-1.33, 0.0, 1.3], "volume_change_per_unit_strain": 0.29, "band_gap_eV": [2.506, 2.524, 2.507], "rise_of_the_valence_top_beyond_its_mean_slope_meV": [17, 0, 16], "charge_+1": {"direction": ["[1 0 0]", null, "[0 1 0]"], "change_in_formation_energy_meV": [49, 0, -69], "the_same_at_the_conduction_band_meV": [31, 0, -86], "mean_distance_from_As_to_its_4_nearest_Zn_Å": [2.432, 2.438, 2.44]}, "charge_0": {"direction": ["[1 0 0]", null, "[0 1 0]"], "change_in_formation_energy_meV": [4, 0, -60], "mean_distance_from_As_to_its_4_nearest_Zn_Å": [2.346, 2.351, 2.353]}, "charge_-1": {"change_in_formation_energy_meV": [22, 0, -60], "mean_distance_from_As_to_its_4_nearest_Zn_Å": [2.287, 2.289, 2.291]}, "(+1/0)_above_the_valence_band_eV": [1.322, 1.368, 1.376], "(0/-1)_above_the_valence_band_eV": [2.022, 2.004, 2.005]}}, "run_times": ["HSE06 relaxation and search for lower states of the perfect supercell, in the DFT code (300 atoms): 42 s on one H200.", "HSE06 relaxation and search for lower states, in the DFT code, 5 runs (300 atoms): 54 to 155 s each on one H200.", "HSE06 relaxations and searches for lower states under strain of the perfect supercell, in the DFT code, 4 runs (300 atoms): 83 to 149 s each on one H200.", "HSE06 relaxations and searches for lower states under strain, in the DFT code, 3 runs (300 atoms): 337 to 500 s each on one H200.", "DD-r²SCAN relaxation and search for lower states of the perfect supercell, in the DFT code (300 atoms): 66 s on one H200.", "DD-r²SCAN relaxation and search for lower states, in the DFT code, 3 runs (300 atoms): 77 to 99 s each on one H200.", "r²SCAN relaxation and search for lower states of the perfect supercell, in the DFT code (300 atoms): 86 s on 32 vCPUs (AMD EPYC).", "r²SCAN relaxation and search for lower states, in the DFT code, 3 runs (300 atoms): 136 to 709 s each on 32 vCPUs (AMD EPYC, Intel Xeon)."]}